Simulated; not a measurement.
{"material": "Ibam Ba₂ZnBi₂(010) on R-3m BaTiF₆(10-10)", "family": "junctions of semiconductors and insulators", "design": {"substrate": "BaTiF6", "film": "Ba2ZnBi2", "fit": 1}, "method": "One abrupt interface between two stoichiometric slabs in vacuum, at 0 K, with the film strained to the substrate. Indices are on the axes of each space group's standard setting. Each crystal was relaxed beforehand in r²SCAN+rVV10 in VASP. The learned potential PET-MAD ranked its faces and endings, and with D3 chose the arrangement, and but for magnetic metals and some other magnets set the film's thinning and inner displacements and each slab's far face, which DFT holds as they are. r²SCAN+rVV10 in our DFT code (PAW, 480 eV, dipole correction) relaxed up to 6 Å on each side of the interface, and the same atoms of each slab alone, for up to three pairs of endings. The values are those of the pair with the highest work of separation less the cost of its two cuts, which is the potential's less what the bare slabs gain in DFT. Band edges are those of the unstrained bulk crystals in HSE06, plus any spin–orbit shift from r²SCAN in VASP, lined up by the atoms' potentials in each slab's middle, and followed to the interface along any field there.", "check_against_measurements": {"summary": "The valence offsets were compared with published measurements on 103 pairs, whatever face was measured, and the conduction offsets on 40, many of them derived from measured gaps. They were 0.91 and 0.93 eV off (root mean square). Half of the valence offsets were within 0.38 eV, but 19 missed by over 1 eV, and the worst by 3.9 eV. Sorted afterwards, those with a face that is said to be made neutral by a partly filled plane, or with a warning of a field, did no better than predicting no change, and those with a gap of over 6 eV were about 1.2 eV off. The work and the dipole are unchecked. About a fifth of the library was added after this comparison: most of its magnets, ordered alloys and semimetals, every crystal of over 24 atoms, and those with Pr, Nd or a noble gas.", "properties": {"valence offset": {"bar": "missed, with a mean error in a change of 0.92 eV, against a bar of 0.35 and 1.76 for predicting no change", "least_change_taken_as_resolved": "0.95 eV"}, "conduction offset": {"bar": "missed, with a mean error in a change of 0.70 eV, against a bar of 0.35 and 1.42 for predicting no change", "least_change_taken_as_resolved": "0.95 eV"}}}, "known_limit": "Our DFT code often warns that a k-mesh, which is shifted off Γ, lacks the crystal's symmetry. For 107 bulk crystals with that warning, the HSE06 gaps were within 0.1 eV of VASP's. Its effect on the slabs is untested.", "warnings": ["Spin–orbit coupling may close or invert Ba₂ZnBi₂'s gap, which these edges don't allow for, so they may be out by a few tenths of an eV.", "Nothing tests how far the two crystals would react in time, or whether this interface could be grown. Other faces, endings or oxygen contents can give very different values."], "caution": "Some of these results are doubtful; see the notes after them.", "substrate": {"formula": "BaTiF6", "space_group": "R-3m", "lattice_lengths_A": [7.346, 7.346, 7.177], "face": "(10-10)", "cells_in_the_ending": 1, "outer_planes_before_relaxing": "F, F₂ at 0.7 Å, BaTi at 1.5 Å, F₃ at 2.2 Å (the cut goes through a plane of F₃, and leaves it partly filled, with F)", "on_the_relaxed_bare_face": "each element's outermost atom lies at a depth of 0.0 Å for F, 1.3 Å for Ti and 1.6 Å for Ba", "hse06_gap_eV": 6.64, "r2scan_rvv10_gap_without_spin_orbit_coupling_eV": 4.98, "spin_orbit_coupling_included": true, "bare_ionisation_energy_eV": 10.59, "bare_electron_affinity_eV": 3.95}, "film": {"formula": "Ba2ZnBi2", "space_group": "Ibam", "lattice_lengths_A": [7.304, 14.387, 7.094], "face": "(010)", "cells_in_the_ending": 1, "outer_planes_before_relaxing": "Ba₂, Bi₂ at 0.3 Å, Zn₂ at 1.9 Å", "on_the_relaxed_bare_face": "each element's outermost atom lies at a depth of 0.0 Å for Ba, 0.2 Å for Bi and 1.8 Å for Zn", "note": "The lattice lengths are the unstrained crystal's, and the bare levels the strained film's.", "hse06_gap_eV": 0.03, "r2scan_rvv10_gap_without_spin_orbit_coupling_eV": 0.37, "spin_orbit_coupling_included": true, "bare_ionisation_energy_eV": 2.64, "bare_electron_affinity_eV": 2.6}, "fit": "1 cell of Ba₂ZnBi₂(010) on 1 of BaTiF₆(10-10), with [001] along [0001], in 52.7 Å² and 112 atoms; the film is strained by +1.2% and +0.6% in the plane and −0.2% along its normal", "values": {"valence_offset_eV": 6.57, "conduction_offset_eV": -0.04, "work_of_separation_J_per_m2": 0.41, "shortest_distance_across_A": 2.59, "interface_dipole_eV": -1.39, "alignment": "between types I and II, as the two conduction edges are nearly level"}, "standard_errors": {"valence_offset_eV": 0.2, "conduction_offset_eV": 0.2, "interface_dipole_eV": 0.2}, "definitions": {"valence_offset_eV": "The film's valence edge less the substrate's.", "conduction_offset_eV": "The film's conduction edge less the substrate's.", "work_of_separation_J_per_m2": "The energy to part the interface into two relaxed slabs, with the film still strained.", "shortest_distance_across_A": "The shortest distance between an atom of the substrate and one of the film.", "interface_dipole_eV": "How far joining raises the film's levels against the substrate's, from where a common vacuum level puts them.", "standard_errors": "Rough allowances for tied endings, a field in a slab, charge in r²SCAN's bands or a semimetal's gap on the k-mesh. They aren't statistical, and leave out the method's own error."}, "search": ["the learned potential PET-MAD, with D3's dispersion, relaxed 32 placings, and has a work of separation of 0.67 J/m² for this one", "BaTiF₆ ends, before relaxing and in one cell of its face, in F, F₂ at 0.7 Å, BaTi at 1.5 Å, F₃ at 2.2 Å (the cut goes through a plane of F₃, and leaves it partly filled, with F)", "Ba₂ZnBi₂ ends, before relaxing and in one cell of its face, in Ba₂, Bi₂ at 0.3 Å, Zn₂ at 1.9 Å"], "other_endings": [], "bonding": "shortest distance across 2.59 Å (Ba–F, the film's atom first); contacts within 1.17 times their covalent radii and 0.7 Å of both atoms' shortest: Ba–F 3.8 per nm² at 2.59–2.79 Å, Bi–Ba 1.9 per nm² at 4.05 Å", "structure": {"cell_A": [[7.177, 0.0, 0.0], [0.0, 7.346, 0.0], [0.0, 0.0, 61.44]], "symbols": "F F F Ba Ti F F F F F F Ba Ti F F F F F F Ba Ti F F F F F F Ba Ti F F F F F F Ba Ti F F F F F F Ba Ti F F F F F F Ba Ti F F F F F F Ba Ti F F F F F F Ba Ti F F F Ba Ba Bi Bi Zn Zn Bi Bi Ba Ba Ba Ba Bi Bi Zn Zn Bi Bi Ba Ba Ba Ba Bi Bi Zn Zn Bi Bi Ba Ba Ba Ba Bi Bi Zn Zn Bi Bi Ba Ba", "substrate_atoms": 72, "positions_from_the_learned_potential_A": [[4.72, 0.0, 6.97], [7.17, 1.25, 7.63], [0.01, 6.11, 7.63], [2.39, 0.0, 8.58], [6.0, 0.0, 8.3], [7.14, 3.68, 9.14], [4.88, 6.01, 9.11], [4.88, 1.34, 9.11], [2.31, 4.94, 9.67], [2.31, 2.41, 9.67], [7.06, 0.0, 9.89], [4.8, 3.68, 10.55], [1.18, 3.68, 10.49], [2.44, 0.0, 11.21], [0.13, 2.38, 11.33], [0.13, 4.97, 11.33], [4.7, 1.29, 11.94], [4.7, 6.06, 11.94], [2.38, 3.68, 11.95], [7.16, 0.0, 12.63], [3.59, 7.35, 12.71], [4.85, 3.67, 13.32], [2.46, 6.05, 13.44], [2.46, 1.29, 13.44], [7.11, 4.97, 14.07], [7.11, 2.38, 14.07], [4.72, 7.35, 14.19], [2.39, 3.67, 14.82], [5.98, 3.67, 14.82], [0.07, 7.35, 15.44], [4.85, 2.38, 15.56], [4.85, 4.97, 15.56], [2.33, 1.29, 16.19], [2.33, 6.05, 16.19], [7.11, 3.67, 16.31], [4.78, 7.35, 16.94], [1.2, 7.35, 16.94], [2.46, 3.67, 17.56], [0.07, 6.05, 17.68], [0.07, 1.29, 17.68], [4.72, 4.97, 18.31], [4.72, 2.38, 18.31], [2.33, 7.35, 18.43], [0.0, 3.67, 19.06], [3.59, 3.67, 19.06], [4.85, 7.35, 19.68], [2.46, 2.38, 19.8], [2.46, 4.97, 19.8], [7.11, 1.29, 20.43], [7.11, 6.05, 20.43], [4.72, 3.67, 20.55], [2.4, 0.01, 21.08], [5.98, 7.34, 21.14], [0.03, 3.72, 22.04], [4.86, 6.05, 21.93], [4.88, 1.26, 21.97], [2.23, 5.11, 22.75], [2.32, 2.48, 22.52], [7.14, 7.31, 22.66], [4.78, 3.67, 23.2], [1.26, 3.68, 23.45], [2.5, 0.3, 24.1], [0.19, 2.35, 24.26], [0.08, 4.87, 24.39], [4.82, 1.36, 24.84], [4.67, 6.04, 24.66], [2.49, 3.6, 24.82], [0.06, 7.3, 25.25], [3.66, 0.02, 25.5], [2.44, 6.18, 26.22], [2.88, 1.27, 26.67], [5.02, 7.16, 26.87], [0.57, 0.14, 54.47], [4.16, 4.32, 54.47], [4.16, 0.71, 54.22], [0.57, 3.75, 54.22], [2.36, 2.23, 52.57], [5.95, 2.23, 52.57], [4.16, 3.75, 50.98], [0.57, 0.69, 50.98], [0.57, 4.38, 50.65], [4.16, 0.06, 50.64], [4.16, 3.73, 47.34], [0.57, 0.71, 47.33], [0.57, 4.39, 47.03], [4.16, 0.05, 47.03], [5.95, 5.89, 45.4], [2.36, 5.9, 45.4], [0.57, 0.05, 43.77], [4.16, 4.39, 43.77], [4.16, 0.71, 43.47], [0.57, 3.73, 43.47], [0.57, 0.06, 40.16], [4.15, 4.39, 40.16], [4.16, 0.72, 39.85], [0.57, 3.72, 39.85], [2.36, 2.22, 38.23], [5.95, 2.22, 38.23], [4.15, 3.73, 36.6], [0.57, 0.72, 36.6], [0.57, 4.38, 36.29], [4.16, 0.06, 36.29], [4.18, 3.76, 32.98], [0.57, 0.73, 32.96], [0.59, 4.4, 32.63], [4.16, 0.09, 32.7], [5.93, 5.94, 31.04], [2.4, 5.94, 31.05], [0.54, 0.12, 29.45], [4.2, 4.42, 29.46], [4.08, 0.75, 29.07], [0.66, 3.89, 29.01]], "relaxed_positions_A": [[4.72, 0.0, 6.97], [7.17, 1.25, 7.63], [0.01, 6.11, 7.63], [2.39, 0.0, 8.58], [6.0, 0.0, 8.3], [7.14, 3.68, 9.14], [4.88, 6.01, 9.11], [4.88, 1.34, 9.11], [2.31, 4.94, 9.67], [2.31, 2.41, 9.67], [7.06, 0.0, 9.89], [4.8, 3.68, 10.55], [1.18, 3.68, 10.49], [2.44, 0.0, 11.21], [0.13, 2.38, 11.33], [0.13, 4.97, 11.33], [4.7, 1.29, 11.94], [4.7, 6.06, 11.94], [2.38, 3.68, 11.95], [7.16, 0.0, 12.63], [3.59, 7.35, 12.71], [4.85, 3.67, 13.32], [2.46, 6.05, 13.44], [2.46, 1.29, 13.44], [7.11, 4.97, 14.07], [7.11, 2.38, 14.07], [4.72, 7.35, 14.19], [2.39, 3.67, 14.82], [5.98, 3.67, 14.82], [0.07, 7.35, 15.44], [4.85, 2.38, 15.56], [4.85, 4.97, 15.56], [2.33, 1.29, 16.19], [2.33, 6.05, 16.19], [7.11, 3.67, 16.31], [4.78, 7.35, 16.94], [1.2, 7.35, 16.94], [2.46, 3.67, 17.56], [0.07, 6.05, 17.68], [0.07, 1.29, 17.68], [4.72, 4.97, 18.31], [4.72, 2.38, 18.31], [2.33, 7.35, 18.43], [0.0, 3.67, 19.06], [3.59, 3.67, 19.06], [4.85, 7.35, 19.68], [2.46, 2.38, 19.8], [2.46, 4.97, 19.8], [7.11, 1.29, 20.43], [7.11, 6.05, 20.43], [4.72, 3.67, 20.55], [2.39, 0.02, 21.17], [5.98, 7.34, 21.16], [0.03, 3.71, 22.0], [4.84, 6.04, 21.91], [4.86, 1.28, 21.96], [2.25, 5.1, 22.73], [2.33, 2.49, 22.48], [7.13, 7.31, 22.68], [4.8, 3.66, 23.25], [1.26, 3.68, 23.44], [2.49, 0.31, 24.03], [0.18, 2.35, 24.25], [0.09, 4.88, 24.36], [4.82, 1.35, 24.77], [4.7, 6.05, 24.61], [2.5, 3.57, 24.79], [0.05, 7.3, 25.33], [3.65, 0.01, 25.45], [2.43, 6.13, 26.09], [2.83, 1.24, 26.6], [4.97, 7.17, 26.83], [0.57, 0.2, 54.39], [4.15, 4.38, 54.39], [4.15, 0.77, 54.14], [0.56, 3.8, 54.14], [2.36, 2.29, 52.49], [5.94, 2.29, 52.49], [4.15, 3.81, 50.89], [0.57, 0.75, 50.9], [0.56, 4.44, 50.56], [4.15, 0.12, 50.56], [4.15, 3.79, 47.25], [0.56, 0.77, 47.25], [0.56, 4.45, 46.95], [4.15, 0.11, 46.95], [5.95, 5.95, 45.32], [2.36, 5.95, 45.32], [0.56, 0.11, 43.69], [4.15, 4.45, 43.69], [4.15, 0.77, 43.39], [0.57, 3.79, 43.38], [0.57, 0.12, 40.08], [4.15, 4.44, 40.08], [4.15, 0.78, 39.77], [0.56, 3.78, 39.77], [2.36, 2.28, 38.14], [5.94, 2.28, 38.14], [4.15, 3.78, 36.52], [0.57, 0.78, 36.52], [0.56, 4.44, 36.21], [4.15, 0.12, 36.21], [4.15, 3.8, 32.92], [0.56, 0.74, 32.88], [0.56, 4.43, 32.58], [4.14, 0.13, 32.63], [5.9, 5.96, 30.96], [2.38, 5.96, 30.98], [0.52, 0.11, 29.34], [4.16, 4.43, 29.38], [4.06, 0.79, 29.06], [0.61, 3.86, 29.07]], "largest_force_eV_per_A": 0.042}, "notes_on_the_results": {"warnings": ["BaTiF₆'s bare levels, and so the dipole, are those of its partly filled plane, and may be far from a real surface's. So may the line-up, where the crystals hardly bond.", "In r²SCAN's narrower gaps the two crystals' bands overlap, so charge that passes between them may make the offsets too small."]}, "run_times": ["structure search with the learned potential PET-MAD and D3 (112 atoms): 505 s on 16 vCPUs (AMD EPYC).", "r²SCAN+rVV10 potentials and edges of a bulk crystal in our DFT code, 2 runs (8 to 10 atoms): 5 to 13 s each on 16 vCPUs (AMD EPYC).", "HSE06 band edges of a bulk crystal in our DFT code, 2 runs (8 to 10 atoms): 7 to 21 s each on 16 vCPUs (AMD EPYC).", "r²SCAN+rVV10 relaxation of a slab in our DFT code, 3 runs (40 to 112 atoms): 37 to 323 s each on 16 vCPUs (AMD EPYC).", "r²SCAN+rVV10 single point of a slab in our DFT code, 3 runs (40 to 112 atoms): 50 to 628 s each on 16 vCPUs (AMD EPYC, Intel Xeon)."]}